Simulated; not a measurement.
{"property": "cleavage", "host": "Bi2O2Se", "host_structure": "anti-ThCr2Si2-type", "plane": "(0 0 1)", "series": ["The cleavage of anti-ThCr2Si2-type Bi2O2Se", "The cleavage of anti-ThCr2Si2-type crystals on (0 0 1)"], "definition": "The work of separation is the energy to part the crystal at a cut, per unit area, and so is the sum of the two new faces' energies. The rigid one moves the two sides apart with no atom relaxed, and the traction is its slope with the opening. The rigid values are those of the cut that is given, which of those that were tried is the weakest rigidly, without spin. The relaxed ones are those of the slab's own cut, which relaxes lower, and to which any reconstruction, or start that names no cut, belongs. The lowest work also counts any wider cell that was searched. Griffith's toughness is the stress intensity at which a sharp mode-I crack on this plane releases the lowest work, by anisotropic elasticity in plane strain. It is given as a range over the directions of the crack's front. It leaves out lattice trapping and plastic flow, so a ductile metal's real toughness is far higher. The z axis is the plane's normal, so a slab's upper face is (0 0 1).", "method": "r²SCAN in VASP 6.6.1 (a patched build), on 15 atoms that are 18.4 Å thick, in a cell of 3.89 × 3.89 Å, with about 12.5 Å of vacuum once they're apart. The learned potential PET-MAD ranked 4 cuts of the plane's own cell, and searched the lowest for other forms, in 96 relaxations from shakes and bursts of heat. It searched 3 doubled cells and the 2×2 one likewise, for reconstructions and stepped cuts, in 4961 more. r²SCAN then relaxed the starts that are listed, and every value and structure here is DFT's. No atom was added or removed, and a reconstruction of a longer period would be missed. Forms in which N or O pairs as in a molecule were left out, where there was any other. Proposed forms in which a layer peels off were left out, since in a metastable crystal they begin another phase. So were clean faces on which the search's heat or hard shakes had put an atom on another element's site, or sunk one metal below another, which takes diffusion. The slab's middle, with 3 of its atoms, was held as in the crystal. The rest was relaxed on 16 k-points, and the energy is on 32 k-points, with Gaussian smearing of 0.07 eV and, where its faces differ, a dipole correction. A relaxation had that only if the slab has a gap and its two vacuum levels differ by over 1 eV. The closed cell has the same points in the plane, and its cut was opened by lengthening its third vector, with fewer points along that as it opens. All values are from plane waves to 600 eV and the PAW datasets Bi_d_GW, O_GW_new and Se_GW. Stresses were corrected for the basis's Pulay stress. Moments, parallel on each face, were tried on the atoms that lose bonds, in the rigid cut and in any low slab with a gap under 0.6 eV. A magnetic state is given if it's over 4 meV lower, so where moments are just setting in, a traction can be too high by a few per cent of the peak. PBEsol and r²SCAN+rVV10 repeated the key energies, and the traction at r²SCAN's peak, as single points on its structures, strained to their own lattices, but for r²SCAN+rVV10, which is on r²SCAN's. HSE06 repeated the relaxed work on the unstrained structures and 16 k-points, with r²SCAN's change to the finer mesh added. The other functionals had the starting moments of r²SCAN's magnetic states, and tried no others. Bader's charges are from critic2. Neighbours are listed out to 2.83 Å, or to 1.22 times the nearest one's distance if that is more, and gaps are those on the k-mesh. There is no spin–orbit coupling, zero-point motion or temperature.", "known_errors": "On the cases calculated so far, the main method missed its check against published measurements, most of them taken from abstracts or at second hand: Griffith's toughness was off by 31% (0.18 MPa√m) at the median of 37 measured planes of brittle crystals, and too low in 25, and the order was right in 92% of the pairs whose measurements differ by over 30%. The plane of lowest toughness was one that is seen to cleave most readily in 36 of 47 crystals. In a sample of planes, a finer k-mesh or a thicker slab moved the work by under 1%, but by 3% where a face reconstructs deeply. Single points in a second code, our DFT code, on the same structures gave most works within 2%, and all within about 4%. With dispersion a slab still attracts its images: twice the vacuum raised such functionals' works by up to 0.013 J/m², which is 3% of a layered crystal's. A harder search of the wider cells was then added wherever a wider form competes, except in metallic elements, but such a plane may have a still lower one. The traction is that of the cut of the lowest rigid work, and on the learned potential another cut's peak is over 10% lower in 4% of planes.", "doubts": ["Some of these results are doubtful; see the notes after them."], "rigid_work_of_separation_J_per_m2": {"r2SCAN": 3.12, "PBEsol": 3.05, "r2SCAN+rVV10": 3.46}, "relaxed_work_of_separation_J_per_m2": {"r2SCAN": 2.42, "PBEsol": 2.45, "r2SCAN+rVV10": 2.89, "HSE06": 2.21}, "relaxed_work_of_separation_in_a_wider_cell_J_per_m2": {"r2SCAN": 0.904, "PBEsol": 1.09, "r2SCAN+rVV10": 1.319, "HSE06": 0.737}, "agreement_on_the_lowest_work": "The methods span 0.582 J/m², or 57% of their mean size.", "peak_traction_GPa": {"r2SCAN": 15.0, "PBEsol": 14.4, "r2SCAN+rVV10": 15.9}, "agreement_on_the_traction": "The methods span 1.5 GPa, or 10% of their mean size.", "opening_at_the_peak_r2SCAN_ang": 0.91, "Griffith_toughness_r2SCAN_MPa_sqrt_m": [0.236, 0.238], "stiffness_along_the_normal_r2SCAN_GPa": 127, "cut": {"bonds_broken_in_the_cell": "4 Bi–Se of 3.30 Å", "outermost_atoms": "1 Se on the upper face and 1 Bi on the lower", "gap_between_its_atomic_planes_ang": 1.81, "bonds_broken_per_nm2": 26.4, "rigid_work_per_broken_bond_r2SCAN_eV": 0.74}, "perfect_crystal_r2SCAN": {"space_group": "I4/mmm (139)", "conventional_cell_to_which_the_indices_refer": {"a_ang": 3.895, "c_ang": 12.293}, "gap_eV": 0.83, "atoms": [{"element": "Bi", "neighbours_ang": "4 O at 2.319", "bader_charge_e": 1.76}, {"element": "O", "neighbours_ang": "4 Bi at 2.319, 4 O at 2.754", "bader_charge_e": -1.24}, {"element": "Se", "neighbours_ang": "8 Bi at 3.297, 8 O at 3.638, 4 Se at 3.895", "bader_charge_e": -1.05}]}, "rigid_opening_r2SCAN": {"columns": ["opening_ang", "energy_J_per_m2", "traction_GPa", "gap_eV", "largest_moment_muB"], "rows": ["0 | 0.0 | -0.1 | 0.82 | –", "0.15 | 0.037 | 4.88 | 0.64 | –", "0.3 | 0.141 | 8.85 | 0.42 | –", "0.45 | 0.298 | 11.9 | 0.19 | –", "0.6 | 0.492 | 13.7 | 0.0 | –", "0.8 | 0.78 | 14.9 | 0.0 | –", "0.91 | 0.944 | 15.0 | 0.0 | –", "1.05 | 1.152 | 14.9 | 0.0 | –", "1.4 | 1.658 | 13.5 | 0.0 | –", "1.9 | 2.244 | 9.19 | 0.0 | –", "2.6 | 2.643 | 3.55 | 0.0 | 0.36", "3.6 | 2.866 | 1.31 | 0.0 | 0.42", "apart | 3.119 | – | 0.0 | 0.52"]}, "starts_on_the_coarser_mesh_r2SCAN": [{"start": "the rigid cut", "work_J_per_m2": 4.17}, {"start": "the rigid cut", "cut": {"bonds_broken_in_the_cell": "4 Bi–Se of 3.30 Å", "outermost_atoms": "1 Se on the upper face and 1 Bi on the lower", "gap_between_its_atomic_planes_ang": 1.81}, "work_J_per_m2": 2.7}, {"start": "the potential's lowest", "work_J_per_m2": 2.42, "ended": "as the one given"}, {"start": "a trial of moments", "cut": {"bonds_broken_in_the_cell": "4 Bi–Se of 3.30 Å", "outermost_atoms": "1 Se on the upper face and 1 Bi on the lower", "gap_between_its_atomic_planes_ang": 1.81}, "work_J_per_m2": 2.68}, {"start": "a shake of the best", "work_J_per_m2": 2.42}, {"start": "the potential's lowest", "cells": 2, "cut": "another, which is stepped", "work_J_per_m2": 0.9, "ended": "as the one given"}, {"start": "the potential's lowest", "cells": 2, "cut": "another, which is stepped", "work_J_per_m2": 1.33}, {"start": "a shake of the best", "cells": 2, "cut": "another, which is stepped", "work_J_per_m2": 0.9}], "relaxed_slab_r2SCAN": {"its_own_cut": {"bonds_broken_in_the_cell": "4 Bi–O of 2.32 Å, 4 O–O of 2.75 Å", "outermost_atoms": "1 O on both faces", "shape": "it shares one atomic plane's atoms between the sides"}, "slab_gap_eV": 1.06, "ionisation_energy_of_the_highest_filled_level_which_may_be_a_surface_state_eV": 5.44, "outermost_atoms_of_either_face": [{"element": "O", "depth_ang": 0.0, "moved_outwards_ang": -0.47, "moved_sideways_ang": 0.83, "neighbours_ang": "2 Bi at 2.191", "bader_charge_e": -1.18}, {"element": "Bi", "depth_ang": 0.51, "moved_outwards_ang": 0.28, "moved_sideways_ang": 1.96, "neighbours_ang": "2 O at 2.191, 1 Se at 2.743", "bader_charge_e": 1.54}], "structure": {"cell_ang": [[3.895, 0.0, 0.0], [0.0, 3.895, 0.0], [0.0, 0.0, 30.9]], "atoms_ang": ["Bi -0.088 0.002 11.121", "O -1.113 0.002 6.719", "O 1.959 0.002 12.395", "Bi -0.248 -1.945 7.228", "Se 2.052 -1.945 9.460", "Bi 1.948 -1.945 17.285", "O 0.002 -1.945 12.395", "O 3.893 -1.945 18.547", "Bi 1.948 -1.945 13.658", "Se 3.895 -3.892 15.471", "Bi 4.143 -1.945 23.714", "O 1.936 -3.892 18.548", "O 5.008 -3.892 24.224", "Bi 3.983 -3.892 19.821", "Se 5.738 -5.840 21.483"]}}, "slab_in_the_wider_cell_r2SCAN": {"cell": "3.89 × 7.79 Å", "sort": "a stepped cut, which shares the atoms otherwise between the sides", "slab_gap_eV": 1.05, "ionisation_energy_of_the_highest_filled_level_which_may_be_a_surface_state_eV": 5.41, "outermost_atoms_of_either_face": [{"element": "Se", "depth_ang": 0.0, "neighbours_ang": "2 Bi at 2.805, 2 Bi at 3.326, 1 O at 3.406", "bader_charge_e": -0.87}, {"element": "Bi", "depth_ang": 1.41, "neighbours_ang": "1 O at 2.214, 2 O at 2.489, 2 Se at 2.805, 1 O at 2.823", "bader_charge_e": 1.53}, {"element": "Bi", "depth_ang": 1.68, "neighbours_ang": "1 O at 2.204, 1 O at 2.214, 2 O at 2.239", "bader_charge_e": 1.79}], "structure": {"cell_ang": [[3.895, 0.0, 0.0], [0.0, 7.789, 0.0], [0.0, 0.0, 30.9]], "atoms_ang": ["Bi -1.949 -1.611 10.609", "Bi -1.949 2.143 10.457", "Se -1.949 -1.576 6.385", "Se -3.896 -0.006 12.288", "Bi -0.001 -0.132 7.796", "Bi -0.001 4.108 8.070", "O -3.896 -1.812 9.238", "O -1.949 0.156 9.318", "O -3.896 2.262 9.293", "O -1.949 4.051 9.173", "Bi -3.896 -3.893 16.729", "Bi -3.896 0.001 16.729", "Se -3.896 -3.861 12.497", "Se -5.843 -1.978 18.442", "Bi -1.949 -1.946 14.210", "Bi -1.949 1.949 14.210", "O -5.843 -3.893 15.470", "O -3.896 -1.946 15.470", "O -5.843 0.001 15.470", "O -3.896 1.949 15.470", "Bi -5.843 -5.708 23.143", "Bi -5.843 -2.158 22.869", "Se -5.843 -5.833 18.651", "Se -7.790 -4.263 24.554", "Bi -3.896 -4.228 20.330", "Bi -3.896 -0.193 20.482", "O -7.790 -5.995 21.621", "O -5.843 -4.027 21.701", "O -7.790 -2.101 21.766", "O -5.843 -0.312 21.646"]}}, "notes_on_the_results": {"doubts": ["Even in the plane's own cell, the clean faces are a reconstruction that the search found, and which may need heat to form. Relaxed as they were cut, their work without spin is 0.28 J/m², or 12%, higher.", "The cut's two faces differ, and charge or a field can pass between them through so thin a slab. The work may then depend on its thickness. The rigid cut has no gap, as is usual for a polar cut, whose work may be much lower with a stepped cut in a larger cell than was searched.", "The wider slab's relaxation reaches its held middle, whose bonds changed by up to 0.0% and whose forces reach 0.6 eV/Å. So a thicker slab may give a lower work."]}, "run_times": ["r²SCAN relaxation of the crystal, in VASP (5 atoms): 398 s on 16 vCPUs (AMD EPYC).", "a search of cuts and their faces on the learned potential PET-MAD (15 atoms): 210 s on 16 vCPUs (AMD EPYC).", "r²SCAN relaxation of a slab, in VASP, 8 runs (15 to 30 atoms): 398 to 3,665 s each on 16 vCPUs (AMD EPYC, Intel Xeon).", "r²SCAN trial of moments, in VASP (15 atoms): 558 s on 16 vCPUs (AMD EPYC).", "r²SCAN relaxation of a slab, from a shake, in VASP, 2 runs (15 to 30 atoms): 2,141 to 5,720 s each on 16 vCPUs (AMD EPYC).", "r²SCAN single point of a slab, in VASP, 9 runs (15 to 30 atoms): 199 to 808 s each on 16 vCPUs (AMD EPYC, Intel Xeon).", "r²SCAN single point of the closed cell, in VASP, 2 runs (15 atoms): 88 to 107 s each on 16 vCPUs (AMD EPYC, Intel Xeon).", "r²SCAN single point of a partly opened cut, in VASP, 11 runs (15 atoms): 125 to 559 s each on 16 vCPUs (AMD EPYC, Intel Xeon).", "PBEsol relaxation of the crystal, in VASP (5 atoms): 59 s on 16 vCPUs (Intel Xeon).", "PBEsol single point of the closed cell, in VASP (15 atoms): 110 s on 16 vCPUs (AMD EPYC).", "PBEsol single point of a slab, in VASP, 4 runs (15 to 30 atoms): 163 to 771 s each on 16 vCPUs (AMD EPYC, Intel Xeon).", "PBEsol single point of a partly opened cut, in VASP (15 atoms): 78 s on 16 vCPUs (Intel Xeon).", "r²SCAN+rVV10 single point of the closed cell, in VASP (15 atoms): 177 s on 16 vCPUs (AMD EPYC).", "r²SCAN+rVV10 single point of a slab, in VASP, 4 runs (15 to 30 atoms): 428 to 1,667 s each on 16 vCPUs (AMD EPYC, Intel Xeon).", "r²SCAN+rVV10 single point of a partly opened cut, in VASP (15 atoms): 360 s on 16 vCPUs (AMD EPYC).", "HSE06 single point of the closed cell, in VASP (15 atoms): 2,013 s on 32 vCPUs (Intel Xeon).", "HSE06 single point of a slab, in VASP, 3 runs (15 to 30 atoms): 2,606 to 8,099 s each on 32 vCPUs (Intel Xeon).", "a search of faces in a wider cell on the learned potential PET-MAD, 12 runs (30 to 60 atoms): 710 to 6,724 s each on 16 vCPUs (AMD EPYC, Intel Xeon).", "r²SCAN phonons and stiffness of the unstrained crystal, in VASP (20 atoms): 1,298 s on 32 vCPUs (AMD EPYC)."]}